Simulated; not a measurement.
{"property": "segregation of a dopant, solute or vacancy to a planar fault", "host": "RuAl", "host_structure": "B2", "fault": "antiphase boundary on (1 1 0), with a shift of 1/2[1 -1 1]", "guest": "Hf on a site of Al", "series": ["Guests on sites of Al at the antiphase boundary on (1 1 0), with a shift of 1/2[1 -1 1] in B2 RuAl"], "definition": "A segregation energy is that of the cell with the guest at a site, less that with it at the reference, 11.6 Å from the fault's middle. A negative one means that the fault binds the guest. As the clean fault relaxed, its two sides moved 0.6 Å sideways from the ideal structure's.", "method": "r²SCAN, with plane waves and PAW, in a fixed periodic cell of 132 sites, in which the faults lie 23 Å apart and the guest 8.4 Å from its images. The learned potential PET-MAD, which knows no charge, relaxed 15 starts, with the guest or its neighbours pushed off each site. r²SCAN relaxed every atom, from each ideal site, keeping each start's symmetry. The plane waves faded out smoothly about a cutoff of 450 eV, with Gaussian smearing of 0.2 eV, and energies are taken to zero width. It was relaxed on 3×3×1 k-points, and its energy is on 9×8×2. The DFT code's search for lower electronic states ran on each final structure, on the coarser mesh, and included magnetic ones. PBEsol and RPBE repeated the main sites as single points on r²SCAN's structures, at 360 and 360 eV. The structures were scaled by 0.998 for PBEsol and 1.013 for RPBE, which brings the pure host to that functional's own volume. There is no spin–orbit coupling, and no vibration or temperature. Neighbours are listed out to 3.15 Å, or to 1.22 times the nearest one's distance if that is more.", "known_errors": "These segregation energies haven't been checked against measurements. Wider or longer cells, or denser k-meshes, moved the energies of ten substitutional solutes in nonmagnetic elemental metals by 0.005 eV (5%) on average, and at most by 0.02. Larger cells weren't tried in compounds. A search with three times the starts and no symmetry changed one of 13 cases drawn at random, none of them an interstitial, by over 0.01 eV. That was Ni in TiN, by 0.06, which can leave its site in several directions. A metal's expansion is an estimate, corrected by the finer mesh's stress and a guessed stiffness, and can differ by 0.05 Å from its relaxed structure's.", "segregation_energy_on_the_site_nearest_the_fault's_middle_eV": {"r2SCAN": -0.042, "PBEsol": -0.039, "RPBE": -0.02}, "agreement": "The methods agree on the sign. They span 0.022, or 65% of their mean size.", "sites": [{"height_ang": -1.13, "segregation_energy_eV": {"r2SCAN": -0.042, "PBEsol": -0.039, "RPBE": -0.02}, "r2SCAN": {"without_the_guest": {"neighbours_ang": "2 Ru at 2.525, 2 Ru at 2.578, 2 Ru at 2.598, 1 Ru at 2.761, 2 Al at 2.876, 1 Al at 2.922, 1 Al at 2.974, 2 Al at 2.983"}, "neighbours_ang": "2 Ru at 2.614, 2 Ru at 2.631, 2 Ru at 2.668, 1 Ru at 2.814, 1 Al at 2.901, 1 Al at 2.907, 1 Al at 2.980, 2 Al at 3.002, 1 Al at 3.032", "move_off_the_site_ang": 0.06, "bader_charge_e": 1.53, "segregation_on_the_coarser_mesh_eV": -0.044}}, {"height_ang": -3.19, "segregation_energy_eV": {"r2SCAN": 0.071, "PBEsol": 0.061, "RPBE": 0.057}, "r2SCAN": {"without_the_guest": {"neighbours_ang": "2 Ru at 2.574, 4 Ru at 2.583, 2 Ru at 2.670, 1 Al at 2.922, 1 Al at 2.965, 2 Al at 2.976, 2 Al at 2.983"}, "neighbours_ang": "2 Ru at 2.632, 4 Ru at 2.650, 2 Ru at 2.757, 3 Al at 2.977, 2 Al at 2.992, 1 Al at 3.004", "move_off_the_site_ang": 0.03, "segregation_on_the_coarser_mesh_eV": 0.064}}, {"height_ang": -5.28, "segregation_energy_eV": {"r2SCAN": -0.019}, "r2SCAN": {"without_the_guest": {"neighbours_ang": "4 Ru at 2.583, 4 Ru at 2.588, 1 Al at 2.965, 2 Al at 2.979, 3 Al at 2.984"}, "neighbours_ang": "4 Ru at 2.652, 2 Ru at 2.662, 2 Ru at 2.670, 4 Al at 2.989, 1 Al at 2.994, 1 Al at 3.001", "move_off_the_site_ang": 0.01, "segregation_on_the_coarser_mesh_eV": -0.039}}, {"height_ang": -9.5, "segregation_energy_eV": {"r2SCAN": 0.005}, "r2SCAN": {"without_the_guest": {"neighbours_ang": "8 Ru at 2.583, 4 Al at 2.983, 2 Al at 2.987"}, "neighbours_ang": "4 Ru at 2.655, 4 Ru at 2.663, 2 Al at 2.989, 4 Al at 2.997", "move_off_the_site_ang": 0.0, "segregation_on_the_coarser_mesh_eV": -0.001}}, {"height_ang": -11.61, "role": "the reference", "stands_at_eV": 0.0, "r2SCAN": {"without_the_guest": {"neighbours_ang": "8 Ru at 2.584, 6 Al at 2.982"}, "neighbours_ang": "4 Ru at 2.655, 4 Ru at 2.663, 2 Al at 2.987, 4 Al at 2.996", "move_off_the_site_ang": 0.0, "bader_charge_e": 1.62}}], "relaxation_volume_at_the_reference_from_the_cell's_pressure_r2SCAN_ang3": 7.8, "clean_fault_r2SCAN": {"energy_mJ_per_m2": 610, "expansion_along_the_normal_ang": 0.17, "volume_for_each_site_ang3": 13.37}, "perfect_crystal_r2SCAN": {"space_group": "Pm-3m (221)", "unstrained_cell_to_which_the_indices_refer": {"a_ang": 2.983, "b_ang": 2.983, "c_ang": 2.983, "alpha": 90.0, "beta": 90.0, "gamma": 90.0}, "bulk_modulus_at_fixed_shape_and_sites_GPa": 220}, "structures_r2SCAN": {"about": "The atoms are those nearest the guest, in Å from it, with z along the fault's normal.", "cell_ang": [[0.0, 8.438, 0.0], [-8.95, 0.0, 0.0], [-1.492, 0.559, 23.374]], "at_a_height_of_-1.13_ang": ["Hf 0.000 0.000 0.000", "Ru 1.513 -0.044 -2.128", "Ru -1.520 -0.045 -2.128", "Ru -1.539 2.131 0.097", "Ru 1.539 2.132 0.096", "Ru 1.518 -2.191 0.124", "Ru -1.520 -2.191 0.125", "Ru -0.008 -1.657 2.274", "Al 1.512 0.459 2.433", "Al -1.526 0.459 2.431", "Al -0.004 2.077 -2.138", "Al 3.001 -0.021 -0.046", "Al -3.002 -0.019 -0.045", "Al -0.003 -2.175 -2.113", "Ru -0.008 2.540 2.201", "Ru 2.975 -1.649 2.225", "Ru -2.990 -1.648 2.225", "Al -0.001 4.197 -0.051", "Al 2.999 2.063 -2.128", "Al -3.003 2.064 -2.127", "Al -0.003 -0.048 -4.231", "Al 2.984 -2.167 -2.115", "Al -2.989 -2.168 -2.116", "Ru -0.006 0.470 4.441", "Ru 2.984 2.576 2.219", "Ru -3.000 2.575 2.219", "Al 1.478 -3.782 2.367", "Al -1.494 -3.782 2.368"], "at_the_reference": ["Hf 0.000 0.000 0.000", "Ru 1.538 -2.164 -0.002", "Ru 1.537 2.164 0.000", "Ru -1.537 -2.164 0.000", "Ru -1.538 2.164 0.002", "Ru -1.533 -0.002 2.176", "Ru 1.533 0.002 -2.176", "Ru 1.539 -0.002 2.176", "Ru -1.539 0.002 -2.176", "Al 2.987 0.000 0.001", "Al -2.987 0.000 -0.001", "Al -0.003 -2.116 -2.120", "Al 0.003 2.116 2.120", "Al 0.003 -2.118 2.118", "Al -0.003 2.118 -2.118", "Al 0.000 4.219 0.000", "Al 2.997 -2.118 -2.127", "Al 2.995 2.121 -2.126", "Al -2.995 -2.121 2.126", "Al -2.997 2.118 2.127", "Al 2.999 -2.121 2.125", "Al 3.000 2.118 2.126", "Al -3.000 -2.118 -2.126", "Al -2.999 2.121 -2.125", "Al 0.003 0.000 4.247", "Al -0.003 0.000 -4.247"]}, "run_times": ["r²SCAN relaxation of the perfect crystal, in the DFT code (2 atoms): 15 s on 8 vCPUs (AMD EPYC).", "a search of a boundary's structures on the learned potential PET-MAD (22 atoms): 35 s on 16 vCPUs (Intel Xeon).", "r²SCAN relaxation of a fault, with single points of it and of the perfect crystal, in the DFT code (22 atoms): 581 s on 16 vCPUs (AMD EPYC).", "a search of a guest's sites and forms on the learned potential PET-MAD (132 atoms): 42 s on 16 vCPUs (AMD EPYC).", "r²SCAN runs of the wide cell without a guest, in the DFT code, 2 runs (132 atoms): 237 to 456 s each on 16 vCPUs (AMD EPYC).", "r²SCAN relaxation and single point of a guest at one site, in the DFT code, 5 runs (132 atoms): 1,262 to 1,399 s each on 16 vCPUs (AMD EPYC).", "PBEsol search for the perfect crystal's volume, in the DFT code (2 atoms): 6 s on 8 vCPUs (AMD EPYC).", "PBEsol single points on r²SCAN's structures, in the DFT code, 3 runs (132 atoms): 427 to 597 s each on 16 vCPUs (AMD EPYC).", "RPBE search for the perfect crystal's volume, in the DFT code (2 atoms): 9 s on 8 vCPUs (AMD EPYC).", "RPBE single points on r²SCAN's structures, in the DFT code, 3 runs (132 atoms): 501 to 621 s each on 16 vCPUs (AMD EPYC)."]}